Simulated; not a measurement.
{"series": "Defects on a site of Sn in rutile SnO2, at the charge +2", "what_changes": "the guest", "about": "These values are gathered from the members' own records, and the series may have further members that aren't given here. A pair of members is compared in the methods that have both. The methods disagree on it if two put it in opposite orders, each by more than any stated margin, and it's otherwise too close to tell if one is within that margin. Signs are counted likewise. A percentage is null where the mean size is within the margin. Agreement between methods doesn't show that they're right.", "quantities": [{"quantity": "the relaxation volume with the Fermi level tied to the conduction band's edge, in Å³", "methods_and_checks": ["Plane-wave PAW DFT, from supercells' stresses, with each method on its own lattice. Against measurements, and as a share of their mean size, HSE06 missed the volumes of 12 dopants in Si, Ge, GaAs and diamond by 20% on average, the pressure shifts of 16 levels in Si, Ge, GaAs and InP by 19%, and the traceless dipoles of 6 defects in Si and diamond by 26%, with every clear sign right. Most of those levels' shifts are largely the band's own. No other host was checked, and so no oxide or nitride."], "members": [{"member": "Ir on a site of Sn", "HSE06": 12.6, "DD-r²SCAN": 12.3, "r²SCAN": 12.4}, {"member": "Mo on a site of Sn", "HSE06": 13.3, "DD-r²SCAN": 13.0, "r²SCAN": 12.9}, {"member": "Os on a site of Sn", "HSE06": 12.5, "DD-r²SCAN": 12.2, "r²SCAN": 12.1}, {"member": "Re on a site of Sn", "HSE06": 12.7, "DD-r²SCAN": 12.5, "r²SCAN": 12.3}, {"member": "Tc on a site of Sn", "HSE06": 12.1, "DD-r²SCAN": 11.9, "r²SCAN": 11.9}, {"member": "W on a site of Sn", "HSE06": 13.7, "DD-r²SCAN": 13.4, "r²SCAN": 13.1}], "agreement": {"margin": 0.7, "all methods": {"on_each_member's_sign": {"agree": 6, "disagree": 0}, "on_each_pair's_order": {"agree": 5, "disagree": 0, "too_close_to_tell": 10}}, "DD-r²SCAN against HSE06": {"on_each_member's_sign": {"agree": 6, "disagree": 0}, "on_each_pair's_order": {"agree": 6, "disagree": 0, "too_close_to_tell": 9}, "mean_difference": -0.267, "mean_absolute_difference_as_percent_of_the_mean_size": 2.1, "mean_absolute_difference_in_changes_between_members_as_percent_of_their_mean_size": null}, "r²SCAN against HSE06": {"on_each_member's_sign": {"agree": 6, "disagree": 0}, "on_each_pair's_order": {"agree": 5, "disagree": 0, "too_close_to_tell": 10}, "mean_difference": -0.367, "mean_absolute_difference_as_percent_of_the_mean_size": 2.9, "mean_absolute_difference_in_changes_between_members_as_percent_of_their_mean_size": null}}}]}